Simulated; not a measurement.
{"series": "Pairs of a vacancy of Si with a defect on a site of N in β-Si3N4, at the charge -3", "what_changes": "the partner", "about": "These values are gathered from the members' own records, and the series may have further members that aren't given here. A pair of members is compared in the methods that have both. The methods disagree on it if two put it in opposite orders, each by more than any stated margin, and it's otherwise too close to tell if one is within that margin. Signs are counted likewise. A percentage is null where the mean size is within the margin. Agreement between methods doesn't show that they're right.", "quantities": [{"quantity": "the relaxation volume with the Fermi level tied to the valence band's edge, in Å³", "methods_and_checks": ["Plane-wave PAW DFT, from supercells' stresses, with each method on its own lattice. Against measurements, and as a share of their mean size, HSE06 missed the volumes of 12 dopants in Si, Ge, GaAs and diamond by 20% on average, the pressure shifts of 16 levels in Si, Ge, GaAs and InP by 19%, and the traceless dipoles of 6 defects in Si and diamond by 26%, with every clear sign right. Most of those levels' shifts are largely the band's own. No other host was checked, and so no oxide or nitride."], "members": [{"member": "O on a site of N", "HSE06": 4.2, "DD-r²SCAN": 4.1, "r²SCAN": 4.2}, {"member": "a vacancy of N", "HSE06": -1.3, "DD-r²SCAN": -1.2, "r²SCAN": -1.0}], "agreement": {"margin": 0.7, "all methods": {"on_each_member's_sign": {"agree": 2, "disagree": 0}, "on_each_pair's_order": {"agree": 1, "disagree": 0}}, "DD-r²SCAN against HSE06": {"on_each_member's_sign": {"agree": 2, "disagree": 0}, "on_each_pair's_order": {"agree": 1, "disagree": 0}, "mean_difference": 0.0, "mean_absolute_difference_as_percent_of_the_mean_size": 3.6, "mean_absolute_difference_in_changes_between_members_as_percent_of_their_mean_size": 3.6}, "r²SCAN against HSE06": {"on_each_member's_sign": {"agree": 2, "disagree": 0}, "on_each_pair's_order": {"agree": 1, "disagree": 0}, "mean_difference": 0.15, "mean_absolute_difference_as_percent_of_the_mean_size": 5.5, "mean_absolute_difference_in_changes_between_members_as_percent_of_their_mean_size": 5.5}}}]}